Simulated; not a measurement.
{"material": "Fd-3m YPt₂(110) on R-3m RbPrSe₂(10-14)", "family": "metals on semiconductors and insulators", "design": {"substrate": "RbPrSe2", "film": "YPt2", "fit": 1}, "method": "One abrupt interface between two stoichiometric slabs in vacuum, at 0 K, with the film strained to the substrate. Indices are on the axes of each space group's standard setting. Each crystal was relaxed beforehand in r²SCAN+rVV10 in VASP. The learned potential PET-MAD ranked its faces and endings, and with D3 chose the arrangement, and but for magnetic metals and some other magnets set the film's thinning and inner displacements and each slab's far face, which DFT holds as they are. r²SCAN+rVV10 in our DFT code (PAW, 480 eV, dipole correction) relaxed up to 6 Å on each side of the interface, and the same atoms of each slab alone, for up to three pairs of endings. The values are those of the pair with the highest work of separation less the cost of its two cuts, which is the potential's less what the bare slabs gain in DFT. Band edges are those of the unstrained bulk crystals in HSE06, plus any spin–orbit shift from r²SCAN in VASP, lined up by the atoms' potentials in each slab's middle, and followed to the interface along any field there.", "check_against_measurements": {"summary": "The barriers were compared with published measurements on 249 pairs, whatever face was measured and with a pair's two barriers related by its measured gap, and were 0.45 eV off for electrons and 0.53 for holes (root mean square), with the largest misses on wide gaps. Their differences between two substrates under one metal beat predicting none, though for electrons only narrowly without the gaps of over 5 eV, but those between two metals on one substrate didn't: they were 0.44 eV off against 0.38, though 70% of those measured at 0.2 eV or more had the right sign. The works were compared with those of 62 pairs, mostly from liquid drops on ceramics or glass and then raised by 28% (the median by which the solid metals' calculated surface energies exceed their liquids' measured surface tensions), and were 0.76 J/m² too high on average, most of all on nitrides, SiC and diamond, and their differences were worse than predicting none (1.04 against 0.54 J/m²). The dipole is unchecked. Where two metals' barriers were calculated to differ by 0.65 eV or more, the measured difference was typically a third of that, so a ranking of metals is the calculation's, and may not hold in real contacts. The 25 electron barriers that were calculated at 0.6 eV or less, with 1.5 eV or more for holes, were 0.5 eV too low on average. About a fifth of the library was added after this comparison: most of its magnets, ordered alloys and semimetals, every crystal of over 24 atoms, and those with Pr, Nd or a noble gas. Eleven electron barriers with those metals, seven of them Cr's, were then 0.77 eV off, or 0.43 without Cr on BN, which was 2.2 eV too low. Three more were stopped unfinished.", "properties": {"electron barrier": {"bar": "missed, with an error in a change of substrate of 0.63 eV, against a bar of 0.40 and 1.31 for predicting no change", "least_change_taken_as_resolved": "0.65 eV"}, "hole barrier": {"bar": "missed, with an error in a change of substrate of 0.80 eV, against a bar of 0.40 and 1.71 for predicting no change", "least_change_taken_as_resolved": "0.8 eV"}}, "failed": {"a barrier's change between two metals on one substrate": "an error of 0.44 eV, against a bar of 0.40 and 0.38 for predicting no change", "work of separation": "an error in a change of 1.04 J/m², against a bar of 0.45 and 0.54 for predicting no change"}}, "known_limit": "Against measurements of liquid metals on crystals with a gap, this method's works of separation did worse than predicting no change. They are those of ideal, clean faces, and can be many times the measured ones, above all on diamond, SiC and nitrides.", "warnings": ["The 4f electrons of Pr are held in the core, as for a trivalent atom, by pslibrary's PAW files with an added f projector that was set by agreement with VASP.", "In real RbPrSe₂, 4f levels can lie inside this gap, which may then be narrower, and neither code has them.", "Nothing tests how far the two crystals would react in time, or whether this interface could be grown. Other faces, endings or oxygen contents can give very different values."], "substrate": {"formula": "RbPrSe2", "space_group": "R-3m", "lattice_lengths_A": [4.378, 4.378, 23.768], "face": "(10-14)", "cells_in_the_ending": 1, "outer_planes_before_relaxing": "RbPrSe, Se at 0.4 Å", "on_the_relaxed_bare_face": "each element's outermost atom lies at a depth of 0.0 Å for Rb, 0.0 Å for Se and 0.4 Å for Pr", "hse06_gap_eV": 2.51, "r2scan_rvv10_gap_without_spin_orbit_coupling_eV": 2.19, "spin_orbit_coupling_included": true, "bare_ionisation_energy_eV": 4.96, "bare_electron_affinity_eV": 2.44}, "film": {"formula": "YPt2", "space_group": "Fd-3m", "lattice_lengths_A": [7.633, 7.633, 7.633], "face": "(110)", "cells_in_the_ending": 1, "outer_planes_before_relaxing": "Pt₂, Y₂Pt₂ at 1.3 Å, Pt₂ at 2.7 Å", "on_the_relaxed_bare_face": "each element's outermost atom lies at a depth of 0.0 Å for Pt and 1.0 Å for Y", "note": "The lattice lengths are the unstrained crystal's, and the bare levels the strained film's.", "bare_work_function_eV": 4.4}, "fit": "3 cells of YPt₂(110) on 3 of RbPrSe₂(10-14), with [1-1-2] along [20-2-1], in 123.4 Å² and 162 atoms; the film is strained by +0.5% and −0.7% in the plane and +0.3% along its normal", "values": {"electron_barrier_eV": 0.64, "hole_barrier_eV": 1.87, "work_of_separation_J_per_m2": 1.24, "shortest_distance_across_A": 2.48, "interface_dipole_eV": 1.32}, "standard_errors": {}, "definitions": {"electron_barrier_eV": "The substrate's conduction edge less the Fermi level.", "hole_barrier_eV": "The Fermi level less the substrate's valence edge.", "work_of_separation_J_per_m2": "The energy to part the interface into two relaxed slabs, with the film still strained.", "shortest_distance_across_A": "The shortest distance between an atom of the substrate and one of the film.", "interface_dipole_eV": "How far joining raises the film's levels against the substrate's, from where a common vacuum level puts them."}, "search": ["the learned potential PET-MAD, with D3's dispersion, relaxed 32 placings of 3 pairs of endings, and has a work of separation of 1.38 J/m² for this one", "RbPrSe₂ ends, before relaxing and in one cell of its face, in RbPrSe, Se at 0.4 Å", "YPt₂ ends, before relaxing and in one cell of its face, in Pt₂, Y₂Pt₂ at 1.3 Å, Pt₂ at 2.7 Å", "the potential has no spin, and was given La in place of Pr"], "other_endings": ["in the same DFT with YPt₂ ending in Y₂Pt₂, Pt₂ at 1.3 Å, Y₂Pt₂ at 2.7 Å, which ranks 0.11 J/m² behind: electron barrier 0.41 eV, hole barrier 2.10 eV, dipole +0.52 eV and work of separation 1.14 J/m², with a bare work function of 3.37 eV for YPt₂ and Y–Se nearest across (its joined cell's furthest atom, of Pt, moved 0.55 Å)", "in the same DFT with YPt₂ ending in Pt, Y₂Pt₂ at 1.3 Å, Pt₂ at 2.7 Å (the cut goes through a plane of Pt₂, and leaves it partly filled, with Pt), which ranks 0.17 J/m² behind: electron barrier 0.46 eV, hole barrier 2.06 eV, dipole +1.20 eV and work of separation 1.00 J/m², with a bare work function of 4.10 eV for YPt₂ and Pt–Se nearest across (its joined cell's furthest atom, of Pt, moved 0.83 Å)"], "bonding": "shortest distance across 2.48 Å (Pt–Se, the film's atom first); contacts within 1.17 times their covalent radii and 0.7 Å of both atoms' shortest: Pt–Se 5.7 per nm² at 2.48–2.86 Å, Pt–Pr 2.4 per nm² at 3.07–3.20 Å, Y–Se 1.6 per nm² at 3.15–3.19 Å, Pt–Rb 0.8 per nm² at 3.58 Å, Y–Rb 1.6 per nm² at 3.68–3.76 Å, Y–Pr 1.6 per nm² at 3.70–3.76 Å", "structure": {"cell_A": [[0.0, 9.398, 0.0], [-13.133, 0.0, 0.0], [0.0, 0.0, 44.8]], "symbols": "Se Rb Pr Se Se Rb Pr Se Se Rb Pr Se Se Rb Pr Se Se Rb Pr Se Se Rb Pr Se Se Rb Pr Se Se Rb Pr Se Se Rb Pr Se Se Rb Pr Se Se Rb Pr Se Se Rb Pr Se Se Rb Pr Se Se Rb Pr Se Se Rb Pr Se Se Rb Pr Se Se Rb Pr Se Se Rb Pr Se Y Y Pt Pt Pt Pt Y Y Pt Pt Pt Pt Y Y Pt Pt Pt Pt Y Y Pt Pt Pt Pt Y Y Pt Pt Pt Pt Y Y Pt Pt Pt Pt Y Y Pt Pt Pt Pt Y Y Pt Pt Pt Pt Y Y Pt Pt Pt Pt Y Y Pt Pt Pt Pt Y Y Pt Pt Pt Pt Y Y Pt Pt Pt Pt Y Y Pt Pt Pt Pt Y Y Pt Pt Pt Pt Y Y Pt Pt Pt Pt", "substrate_atoms": 72, "positions_from_the_learned_potential_A": [[-8.75, 1.78, 7.2], [-6.56, 8.48, 7.26], [-6.57, 3.69, 7.58], [-8.76, 5.78, 7.59], [-6.57, 3.83, 10.49], [-8.75, 1.17, 10.59], [-8.76, 5.93, 10.58], [-6.57, 7.96, 10.78], [-8.76, 5.93, 13.64], [-6.57, 3.28, 13.83], [-6.57, 7.98, 13.83], [-8.76, 0.63, 14.02], [-6.57, 7.97, 16.83], [-8.76, 5.32, 17.03], [-8.76, 0.62, 17.03], [-6.57, 2.67, 17.22], [-8.76, 0.62, 20.08], [-6.56, 7.37, 20.12], [-6.55, 2.66, 20.24], [-8.76, 4.75, 20.41], [-6.48, 2.67, 23.3], [-8.66, 0.16, 23.56], [-4.35, 4.88, 23.56], [-6.6, 6.82, 23.34], [-4.37, 1.78, 7.2], [-2.18, 8.48, 7.26], [-2.19, 3.69, 7.58], [-4.38, 5.78, 7.59], [-2.19, 3.83, 10.49], [-4.38, 1.17, 10.59], [-4.38, 5.93, 10.58], [-2.19, 7.96, 10.78], [-4.38, 5.93, 13.64], [-2.19, 3.28, 13.83], [-2.19, 7.98, 13.83], [-4.38, 0.63, 14.02], [-2.19, 7.97, 16.83], [-4.38, 5.32, 17.03], [-4.38, 0.62, 17.03], [-2.19, 2.67, 17.22], [-4.37, 0.62, 20.04], [-2.18, 7.35, 20.15], [-2.19, 2.71, 20.23], [-4.39, 4.74, 20.52], [-2.34, 2.58, 23.21], [-4.4, 9.34, 23.36], [-0.13, 4.53, 23.76], [-2.05, 6.86, 23.42], [-13.13, 1.78, 7.2], [-10.94, 8.48, 7.26], [-10.95, 3.69, 7.58], [-13.13, 5.78, 7.59], [-10.94, 3.83, 10.49], [-13.13, 1.17, 10.59], [-0.0, 5.93, 10.58], [-10.95, 7.96, 10.78], [-13.13, 5.93, 13.64], [-10.94, 3.28, 13.83], [-10.94, 7.98, 13.83], [-13.13, 0.63, 14.02], [-10.94, 7.97, 16.83], [-13.13, 5.32, 17.03], [-13.13, 0.62, 17.03], [-10.94, 2.67, 17.22], [-0.01, 0.63, 20.01], [-10.97, 7.37, 20.31], [-10.96, 2.7, 20.26], [-0.01, 4.73, 20.61], [-10.91, 2.72, 23.28], [-0.01, 0.11, 23.24], [-8.68, 4.75, 23.38], [-10.99, 6.84, 24.17], [-0.44, 0.73, 37.6], [-3.9, 0.51, 37.6], [-6.54, 8.45, 37.26], [-4.36, 6.88, 37.27], [-2.33, 2.74, 36.66], [-2.02, 7.9, 36.66], [-4.9, 8.44, 34.89], [-3.81, 5.33, 34.89], [-2.16, 0.62, 34.98], [-4.36, 2.18, 34.98], [-2.18, 7.66, 33.7], [-2.16, 2.98, 33.71], [-0.52, 0.62, 32.34], [-3.82, 0.62, 32.34], [-6.55, 8.45, 32.34], [-4.36, 6.89, 32.34], [-2.17, 2.97, 30.98], [-2.17, 7.67, 30.98], [-4.93, 8.47, 29.67], [-3.83, 5.36, 29.7], [-2.29, 0.61, 29.7], [-4.38, 2.32, 29.67], [-2.13, 7.72, 28.31], [-2.12, 2.86, 28.27], [-0.48, 0.68, 26.86], [-3.84, 0.54, 26.9], [-6.51, 8.48, 27.09], [-4.35, 6.88, 27.08], [-2.38, 2.84, 25.66], [-2.02, 7.77, 25.72], [-4.82, 3.87, 37.6], [-8.28, 3.64, 37.6], [-10.92, 2.19, 37.26], [-8.74, 0.61, 37.27], [-6.71, 5.87, 36.66], [-6.4, 1.63, 36.66], [-9.27, 2.17, 34.89], [-8.19, 8.46, 34.89], [-6.54, 3.76, 34.98], [-8.74, 5.31, 34.98], [-6.55, 1.4, 33.7], [-6.54, 6.11, 33.71], [-4.9, 3.75, 32.34], [-8.2, 3.76, 32.34], [-10.93, 2.19, 32.34], [-8.74, 0.62, 32.34], [-6.55, 6.1, 30.98], [-6.55, 1.4, 30.98], [-9.31, 2.19, 29.68], [-8.23, 8.44, 29.65], [-6.67, 3.75, 29.7], [-8.79, 5.42, 29.65], [-6.5, 1.46, 28.28], [-6.58, 6.05, 28.29], [-4.88, 3.81, 27.02], [-8.23, 3.65, 26.94], [-10.92, 2.19, 26.96], [-8.73, 0.6, 27.11], [-6.65, 5.98, 25.69], [-6.4, 1.82, 25.68], [-9.2, 7.0, 37.6], [-12.65, 6.77, 37.6], [-2.16, 5.32, 37.26], [-13.12, 3.74, 37.27], [-11.09, 9.01, 36.66], [-10.77, 4.77, 36.66], [-0.52, 5.3, 34.89], [-12.56, 2.2, 34.89], [-10.92, 6.89, 34.98], [-13.11, 8.45, 34.98], [-10.93, 4.53, 33.7], [-10.92, 9.24, 33.71], [-9.28, 6.89, 32.34], [-12.58, 6.89, 32.34], [-2.17, 5.32, 32.34], [-13.12, 3.75, 32.34], [-10.93, 9.24, 30.98], [-10.92, 4.54, 30.98], [-0.54, 5.32, 29.67], [-12.6, 2.2, 29.63], [-11.04, 6.9, 29.61], [-0.02, 8.56, 29.69], [-10.95, 4.5, 28.33], [-10.99, 9.33, 28.34], [-9.17, 6.91, 26.8], [-12.65, 6.79, 26.88], [-2.21, 5.29, 27.12], [-13.12, 3.79, 26.89], [-11.04, 8.8, 25.78], [-10.75, 4.74, 25.67]], "relaxed_positions_A": [[-8.75, 1.78, 7.2], [-6.56, 8.48, 7.26], [-6.57, 3.69, 7.58], [-8.76, 5.78, 7.59], [-6.57, 3.83, 10.49], [-8.75, 1.17, 10.59], [-8.76, 5.93, 10.58], [-6.57, 7.96, 10.78], [-8.76, 5.93, 13.64], [-6.57, 3.28, 13.83], [-6.57, 7.98, 13.83], [-8.76, 0.63, 14.02], [-6.57, 7.97, 16.83], [-8.76, 5.32, 17.03], [-8.76, 0.62, 17.03], [-6.57, 2.67, 17.22], [-8.77, 0.62, 20.05], [-6.56, 7.36, 20.12], [-6.56, 2.64, 20.19], [-8.75, 4.72, 20.37], [-6.53, 2.58, 23.2], [-8.67, 0.09, 23.52], [-4.37, 4.73, 23.46], [-6.55, 6.76, 23.31], [-4.37, 1.78, 7.2], [-2.18, 8.48, 7.26], [-2.19, 3.69, 7.58], [-4.38, 5.78, 7.59], [-2.19, 3.83, 10.49], [-4.38, 1.17, 10.59], [-4.38, 5.93, 10.58], [-2.19, 7.96, 10.78], [-4.38, 5.93, 13.64], [-2.19, 3.28, 13.83], [-2.19, 7.98, 13.83], [-4.38, 0.63, 14.02], [-2.19, 7.97, 16.83], [-4.38, 5.32, 17.03], [-4.38, 0.62, 17.03], [-2.19, 2.67, 17.22], [-4.37, 0.61, 20.01], [-2.18, 7.34, 20.14], [-2.19, 2.7, 20.19], [-4.39, 4.71, 20.45], [-2.31, 2.56, 23.14], [-4.38, 9.32, 23.34], [-0.16, 4.49, 23.71], [-2.1, 6.75, 23.39], [-13.13, 1.78, 7.2], [-10.94, 8.48, 7.26], [-10.95, 3.69, 7.58], [-13.13, 5.78, 7.59], [-10.94, 3.83, 10.49], [-13.13, 1.17, 10.59], [-0.0, 5.93, 10.58], [-10.95, 7.96, 10.78], [-13.13, 5.93, 13.64], [-10.94, 3.28, 13.83], [-10.94, 7.98, 13.83], [-13.13, 0.63, 14.02], [-10.94, 7.97, 16.83], [-13.13, 5.32, 17.03], [-13.13, 0.62, 17.03], [-10.94, 2.67, 17.22], [0.0, 0.63, 19.99], [-10.96, 7.37, 20.33], [-10.96, 2.71, 20.26], [-0.01, 4.7, 20.57], [-10.9, 2.74, 23.29], [-0.04, 0.05, 23.21], [-8.62, 4.72, 23.34], [-10.97, 6.77, 24.15], [-0.44, 0.69, 37.57], [-3.89, 0.46, 37.57], [-6.54, 8.41, 37.23], [-4.36, 6.83, 37.24], [-2.33, 2.7, 36.63], [-2.01, 7.86, 36.63], [-4.89, 8.39, 34.86], [-3.8, 5.29, 34.85], [-2.16, 0.58, 34.95], [-4.35, 2.14, 34.95], [-2.17, 7.62, 33.67], [-2.16, 2.94, 33.67], [-0.52, 0.58, 32.31], [-3.82, 0.58, 32.31], [-6.54, 8.41, 32.31], [-4.36, 6.84, 32.31], [-2.17, 2.93, 30.95], [-2.16, 7.63, 30.95], [-4.95, 8.42, 29.64], [-3.8, 5.34, 29.68], [-2.28, 0.57, 29.67], [-4.38, 2.27, 29.62], [-2.13, 7.69, 28.27], [-2.12, 2.82, 28.22], [-0.48, 0.62, 26.9], [-3.85, 0.52, 26.93], [-6.53, 8.42, 27.06], [-4.34, 6.85, 27.07], [-2.41, 2.79, 25.62], [-2.01, 7.71, 25.68], [-4.82, 3.82, 37.57], [-8.27, 3.6, 37.57], [-10.92, 2.15, 37.23], [-8.73, 0.57, 37.24], [-6.71, 5.83, 36.63], [-6.39, 1.59, 36.63], [-9.27, 2.13, 34.86], [-8.18, 8.42, 34.85], [-6.54, 3.71, 34.95], [-8.73, 5.27, 34.95], [-6.55, 1.36, 33.67], [-6.54, 6.07, 33.67], [-4.89, 3.71, 32.31], [-8.19, 3.71, 32.31], [-10.92, 2.14, 32.31], [-8.73, 0.58, 32.31], [-6.54, 6.06, 30.95], [-6.54, 1.36, 30.95], [-9.3, 2.15, 29.65], [-8.23, 8.41, 29.62], [-6.65, 3.7, 29.67], [-8.78, 5.36, 29.6], [-6.49, 1.42, 28.22], [-6.58, 5.99, 28.25], [-4.86, 3.8, 27.0], [-8.22, 3.62, 26.91], [-10.93, 2.13, 26.99], [-8.73, 0.55, 27.07], [-6.64, 5.92, 25.65], [-6.37, 1.85, 25.61], [-9.19, 6.96, 37.57], [-12.65, 6.73, 37.57], [-2.16, 5.28, 37.23], [-13.11, 3.7, 37.24], [-11.08, 8.96, 36.63], [-10.77, 4.72, 36.63], [-0.51, 5.26, 34.86], [-12.56, 2.15, 34.85], [-10.91, 6.85, 34.95], [-13.11, 8.4, 34.95], [-10.93, 4.49, 33.67], [-10.91, 9.2, 33.67], [-9.27, 6.84, 32.31], [-12.57, 6.85, 32.31], [-2.17, 5.28, 32.31], [-13.11, 3.71, 32.31], [-10.92, 9.19, 30.95], [-10.92, 4.49, 30.95], [-0.54, 5.29, 29.62], [-12.58, 2.18, 29.63], [-11.02, 6.85, 29.61], [-0.01, 8.52, 29.66], [-10.96, 4.53, 28.23], [-10.97, 9.25, 28.31], [-9.2, 6.86, 26.8], [-12.64, 6.71, 26.82], [-2.19, 5.26, 27.08], [-13.13, 3.71, 26.81], [-11.06, 8.83, 25.73], [-10.71, 4.46, 25.57]], "largest_force_eV_per_A": 0.045}, "run_times": ["structure search with the learned potential PET-MAD and D3 (162 atoms): 254 s on 16 vCPUs (AMD EPYC).", "r²SCAN+rVV10 potentials and edges of a bulk crystal in our DFT code (4 atoms): 6 s on 16 vCPUs (AMD EPYC).", "HSE06 band edges of a bulk crystal in our DFT code (4 atoms): 21 s on 16 vCPUs (AMD EPYC).", "r²SCAN+rVV10 relaxation of a slab in our DFT code, 7 runs (72 to 162 atoms): 109 to 1,327 s each on 16 vCPUs (AMD EPYC, Intel Xeon).", "r²SCAN+rVV10 single point of a slab in our DFT code, 3 runs (162 atoms): 325 to 525 s each on 60 vCPUs (AMD EPYC, Intel Xeon).", "r²SCAN+rVV10 single point of a slab in our DFT code, 4 runs (72 to 90 atoms): 173 to 236 s each on 16 vCPUs (AMD EPYC)."]}